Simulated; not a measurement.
{"series": "Wet etching by HF₂⁻, with 3 further water molecules: Si(GeH₃)–GeH₃, with H or F on the centre", "what_changes": "the number of F groups on the centre", "about": "These values are gathered from the members' own records, and the series may have further members that aren't given here. A pair of members is compared in the methods that have both. The methods disagree on it if two put it in opposite orders, each by more than any stated margin, and it's otherwise too close to tell if one is within that margin. Signs are counted likewise. A percentage is null where the mean size is within the margin. Agreement between methods doesn't show that they're right.", "quantities": [{"quantity": "the free-energy barrier at 25 °C, in kJ/mol, as the largest rise from the separate reactants, their complex or an intermediate", "methods_and_checks": ["Each cluster is a free molecule, whose name gives the bond that breaks after a dash, or as atoms 1 and 2 of its SMILES, and one step's rate isn't a film's etch rate. The functionals' values are def2-TZVPD single points by PySCF 2.15.1, in SMD water unless another continuum is named, on B3LYP-D4's structures, which a learned potential proposed, and with B3LYP-D4's vibrations. Any CCSD(T) is Psi4 1.11's DLPNO, with MP2's correction to the basis limit and ωB97M-V's solvation. The separate reactants are the cluster alone, and the etchant with its waters, each at 1 mol/L but for water, which is pure. Every method's barrier is along the path whose top is the lowest found by ωB97M-V, though it may start from a minimum beside that path, and every method's highest free energy is on that same path, which needn't be the lowest by the other methods. These calculations missed their check against measurements. ωB97M-V's barriers are 13 kJ/mol (17%) off on average for molecules in water, and order 49 of 53 clearly different pairs rightly, but its differences are about as far off as the measured ones are large. Against films' etch rates it's 27 kJ/mol (30%) off for Si, Ge and their compounds, and 44 (54%) too low for metals' oxides. It orders only 24 of 35 clear pairs of films rightly, and wrongly makes nitride faster than silica in dilute HF, and Ge slower than Si in H₂O₂."], "members": [{"member": "SiH₂(GeH₃)–GeH₃", "note": "Associative. Its record lists a doubt.", "ωB97M-V": 85.2, "PBE0-D3(BJ)": 94.1, "r²SCAN-D4": 85.0, "LC-ωPBE-D3(BJ)": 111.0, "CCSD(T)": 102.3, "ωB97M-V in C-PCM": 84.2}, {"member": "SiH(GeH₃)F–GeH₃", "note": "Associative. Its record lists a doubt.", "ωB97M-V": 55.8, "PBE0-D3(BJ)": 69.5, "r²SCAN-D4": 54.7, "LC-ωPBE-D3(BJ)": 87.0, "ωB97M-V in C-PCM": 53.9}, {"member": "Si(GeH₃)F₂–GeH₃", "note": "Associative. Its record lists a doubt.", "ωB97M-V": 42.5, "PBE0-D3(BJ)": 52.4, "r²SCAN-D4": 36.7, "LC-ωPBE-D3(BJ)": 73.4}]}, {"quantity": "the path's highest free energy above the separate reactants at 25 °C, in kJ/mol", "methods_and_checks": ["Each cluster is a free molecule, whose name gives the bond that breaks after a dash, or as atoms 1 and 2 of its SMILES, and one step's rate isn't a film's etch rate. The functionals' values are def2-TZVPD single points by PySCF 2.15.1, in SMD water unless another continuum is named, on B3LYP-D4's structures, which a learned potential proposed, and with B3LYP-D4's vibrations. Any CCSD(T) is Psi4 1.11's DLPNO, with MP2's correction to the basis limit and ωB97M-V's solvation. The separate reactants are the cluster alone, and the etchant with its waters, each at 1 mol/L but for water, which is pure. Every method's barrier is along the path whose top is the lowest found by ωB97M-V, though it may start from a minimum beside that path, and every method's highest free energy is on that same path, which needn't be the lowest by the other methods. These calculations missed their check against measurements. ωB97M-V's barriers are 13 kJ/mol (17%) off on average for molecules in water, and order 49 of 53 clearly different pairs rightly, but its differences are about as far off as the measured ones are large. Against films' etch rates it's 27 kJ/mol (30%) off for Si, Ge and their compounds, and 44 (54%) too low for metals' oxides. It orders only 24 of 35 clear pairs of films rightly, and wrongly makes nitride faster than silica in dilute HF, and Ge slower than Si in H₂O₂."], "members": [{"member": "SiH₂(GeH₃)–GeH₃", "ωB97M-V": 85.2, "PBE0-D3(BJ)": 94.1, "r²SCAN-D4": 85.0, "LC-ωPBE-D3(BJ)": 111.0, "CCSD(T)": 102.3, "ωB97M-V in C-PCM": 84.2}, {"member": "SiH(GeH₃)F–GeH₃", "ωB97M-V": 55.8, "PBE0-D3(BJ)": 69.5, "r²SCAN-D4": 54.7, "LC-ωPBE-D3(BJ)": 87.0, "ωB97M-V in C-PCM": 53.9}, {"member": "Si(GeH₃)F₂–GeH₃", "ωB97M-V": 42.5, "PBE0-D3(BJ)": 52.4, "r²SCAN-D4": 36.7, "LC-ωPBE-D3(BJ)": 73.4}]}]}